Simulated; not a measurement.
{"series": "Ordered monolayers: R = pentafluorophenyl; bare Ir(111); 2.62 molecules per nm²", "what_changes": "the head", "about": "These values are gathered from the members' own records, and the series may have further members that aren't given here. A pair of members is compared in the methods that have both. The methods disagree on it if two put it in opposite orders, each by more than any stated margin, and it's otherwise too close to tell if one is within that margin. Signs are counted likewise. A percentage is null where the mean size is within the margin. Agreement between methods doesn't show that they're right.", "quantities": [{"quantity": "the energy of the equation, per molecule, in eV"}, {"quantity": "the change of work function, in eV", "methods_and_checks": ["Plane-wave PAW DFT in VASP 6.6.1, at 0 K with no vibrations. rev-vdW-DF2 relaxed the structures, and r²SCAN+rVV10, optB88-vdW and BEEF-vdW are single points on those. These calculations missed our marks against measured monolayers, as their changes of work function are off by 69 to 87%, mostly too negative, and their energies are unchecked. A second, harder search of 55 random layers found a packing over 0.1 eV lower for 3 of them, by up to 0.3 eV (16%). It moved their changes of work function, which depend strongly on the packing, by about 0.14 eV (12%) on average, and by up to 1.6 eV."], "members": [{"member": "R–COOH → RCOO* + ½ H₂", "note": "A ring has leant over, and binds the metal through its own carbons, so its values are unlike an upright layer's, which in BEEF-vdW is often the lower.", "rev-vdW-DF2": 0.57, "r²SCAN+rVV10": 0.62, "optB88-vdW": 0.64, "BEEF-vdW": 0.78}, {"member": "R–PO(OH)₂ → RPO₃H* + ½ H₂", "note": "A ring has leant over, and binds the metal through its own carbons, so its values are unlike an upright layer's, which in BEEF-vdW is often the lower. A proton has passed between the cell's heads, which hold 0 and 2 acidic H, so the equation gives only their average form.", "rev-vdW-DF2": 0.42, "r²SCAN+rVV10": 0.48, "optB88-vdW": 0.5, "BEEF-vdW": 0.63}, {"member": "R–SH → RS* + ½ H₂", "note": "A ring has leant over, and binds the metal through its own carbons, so its values are unlike an upright layer's, which in BEEF-vdW is often the lower.", "rev-vdW-DF2": -0.29, "r²SCAN+rVV10": -0.28, "optB88-vdW": -0.22, "BEEF-vdW": -0.07}], "agreement": {"margin": 0.3, "all methods": {"on_each_member's_sign": {"agree": 2, "disagree": 0, "too_close_to_tell": 1}, "on_each_pair's_order": {"agree": 2, "disagree": 0, "too_close_to_tell": 1}}, "r²SCAN+rVV10 against rev-vdW-DF2": {"on_each_member's_sign": {"agree": 2, "disagree": 0, "too_close_to_tell": 1}, "on_each_pair's_order": {"agree": 2, "disagree": 0, "too_close_to_tell": 1}, "mean_difference": 0.04, "mean_absolute_difference_as_percent_of_the_mean_size": 9.4, "mean_absolute_difference_in_changes_between_members_as_percent_of_their_mean_size": 5.8}, "optB88-vdW against rev-vdW-DF2": {"on_each_member's_sign": {"agree": 2, "disagree": 0, "too_close_to_tell": 1}, "on_each_pair's_order": {"agree": 2, "disagree": 0, "too_close_to_tell": 1}, "mean_difference": 0.0733, "mean_absolute_difference_as_percent_of_the_mean_size": 17.2, "mean_absolute_difference_in_changes_between_members_as_percent_of_their_mean_size": 1.2}, "BEEF-vdW against rev-vdW-DF2": {"on_each_member's_sign": {"agree": 2, "disagree": 0, "too_close_to_tell": 1}, "on_each_pair's_order": {"agree": 2, "disagree": 0, "too_close_to_tell": 1}, "mean_difference": 0.213, "mean_absolute_difference_as_percent_of_the_mean_size": 50.0, "mean_absolute_difference_in_changes_between_members_as_percent_of_their_mean_size": 1.2}}}]}